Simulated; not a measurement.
{"reaction": "VOCl3 + SiHCl3 → VO(SiCl3)Cl2 + HCl", "what": "Silylation in the gas: the SiCl3 of SiHCl3 takes the place of Cl on V, and that leaves with its H.", "about": "One reaction of two uncharged molecules in the gas. The first is a precursor for atomic layer or chemical vapour deposition, a fragment of one or the product of its earlier exchanges, and the other a co-reactant, etchant, by-product or radical that it may meet. Such reactions run where doses overlap, and are only analogues of those on a surface. The reaction was listed by rule, so the same pair may react faster in another way, and its molecules may never have been made. Each is taken as a monomer, though some, such as BH3 and many of Al's, dimerise. Formulas show which atoms are joined, and no multiple bonds.", "method": {"program": "PySCF 2.15.1, in Gaussian basis sets with density fitting. Elements beyond Kr have scalar-relativistic core potentials, and lighter ones no relativity.", "search": "The learned potential OrbMol-v2 searched each molecule's shapes, conformers and spins. It sought the path from random guesses with the bonds half made, and by drawing the free molecules together, and followed each saddle down on both sides. Isomers of one complex are taken to interconvert freely.", "structures": "The lowest few forms of each molecule and the lowest path's saddles were relaxed in ωB97X-D3(BJ), in def2-TZVP with def2-SVP on C and H. So were that path's intermediates, and the reactants' complex and the deepest one where the potential binds them by over 34 kJ/mol, in one whole spin. That functional also gave the harmonic vibrations (by finite differences), the dipoles, the Mayer bond orders and the Hirshfeld charges, whose free atoms are spherical, spin-restricted Hartree–Fock ones.", "energies": "Single points on those structures in def2-TZVPD, with no counterpoise correction. ωB97M-V is the main method, and each molecule has the spin that is lowest in it. Open shells are unrestricted, and so is a singlet saddle, pair's complex or molecule with a partly filled d shell, where ωB97X-D3(BJ) finds that lower. Those states were tested for stability only in that functional, from which the others start. The d⁰ molecules of Cr, Ru and Os were tested too, unless a doubt says otherwise, but are taken as open shells only where all four functionals prefer that by 8 kJ/mol or more, since exact exchange favours it. Other singlet molecules are restricted and untested. r²SCAN has no exact exchange, and usually puts barriers too low. Spin–orbit coupling is left out, but for the levels of free O, OH and halogen atoms, which are from separate first-order PBE0 runs in our DFT code.", "CCSD(T)": "On restricted Hartree–Fock orbitals with a frozen core, in def2-TZVPP, plus MP2's change on going to def2-QZVPP. It isn't extrapolated to a complete basis. Transition metals' outer s and p shells, and the d shells of Ga to Br and In to I, are correlated in these valence bases with no counterpoise correction, which overbinds their saddles and complexes (by up to 26 kJ/mol, or 39%, in a few tests in MP2).", "thermal_terms": "Ideal gases at 1 bar, of rigid rotors with unscaled harmonic vibrations, each in one conformer. The entropy of modes under about 100 cm⁻¹ is damped by Grimme's formula. All the methods share these terms.", "rates": "Transition-state theory from the free reactants over each saddle, with Eckart's tunnelling. That is in series with their meeting, as hard spheres 5 Å across, and with the products' parting, by detailed balance with such a meeting (or for a single product, with its falling apart at kT/h). They're forward rates, in the limit of high pressure, with any complex in a steady state. An error of 10 kJ/mol changes one eightfold at 300 °C. The shared entropies' error can be tenfold too, and isn't in the spread."}, "known_errors": ["Against measurements on small molecules, ωB97M-V missed three of our five marks. Its reaction enthalpies are off by 7 kJ/mol on average (8%) in 27 cases with no transition metal, which passed, and by 20 (24%) in 14 with one, which missed. Its 16 rates of abstraction are off threefold on average, which passed. Its 12 other rates are off twentyfold, and their changes between like cases by 106%, which missed. The worst are its only two of transition metals: Ti(NMe2)4 with NH3 is ten million times too slow, for no known reason, and Fe(CO)4 with H2, which changes spin, 20,000 times too fast. Its 20 activation energies are off by 7 kJ/mol (42%), which missed. In that order CCSD(T), which lacks that Ti case, is off by 6%, 16%, elevenfold, eightfold and 21%. Four more cases have no calculated rate. Nearly all the rates are of silanes and germanes, and none is of Mo, W, Ru, Rh or Ir, nor of an exchange between centres, a silylation, an addition to an oxo or a transfer of O.", "In 47 random cases with a rate, most of them small, a separate search from other random starts gave one over ten times higher in 1 (2%), by 300,000 times, and over ten times lower in 2.", "DFT refines only the potential's lowest saddle for a stage, unless that fails. "], "molecules": {"VOCl3": {"spin": "singlet", "reacting_bonds": ["V–Cl 2.12 Å, order 1.12"], "charges_e": ["V +0.45"], "dipole_D": 0.34, "symmetry_number": 3}, "SiHCl3": {"spin": "singlet", "reacting_bonds": ["H–Si 1.47 Å, order 0.94"], "dipole_D": 0.83, "symmetry_number": 3}, "VO(SiCl3)Cl2": {"spin": "singlet", "reacting_bonds": ["V–Si 2.43 Å, order 0.88"], "charges_e": ["V +0.37"], "dipole_D": 0.68, "symmetry_number": 1}, "HCl": {"spin": "singlet", "reacting_bonds": ["H–Cl 1.28 Å, order 0.99"], "dipole_D": 1.26, "symmetry_number": 1}}, "reaction_enthalpy_at_298_K_kJ_mol": {"ωB97M-V": 92.0, "PW6B95-D3(BJ)": 101.6, "PBE0-D3(BJ)": 100.8, "r²SCAN-D4": 125.3, "CCSD(T)": 100.7, "range": "33.3 kJ/mol, 32% of their mean size", "signs": "agree"}, "of_which_zero_point_kJ_mol": -7.5, "reaction_entropy_at_298_K_J_mol_K": -8.3, "ωB97M-V_reaction_free_energy_at_1_bar_kJ_mol": {"100 °C": 96.2, "200 °C": 98.6, "300 °C": 101.0, "400 °C": 103.6}, "paths": [{"whole_spin": "singlet", "tries": 192, "path": "The lowest found. A lower one may exist.", "stages": [{"saddle_between": "the reactants' complex and the products' complex, by descents in DFT", "imaginary_mode_cm-1": "446i", "enthalpy_over_the_free_reactants_at_298_K_kJ_mol": {"ωB97M-V": 170.7, "PW6B95-D3(BJ)": 162.9, "PBE0-D3(BJ)": 152.6, "r²SCAN-D4": 163.6, "CCSD(T)": 169.7, "range": "18.1 kJ/mol, 11% of their mean size", "signs": "agree"}, "of_which_zero_point_kJ_mol": -6.5, "entropy_at_298_K_J_mol_K": -162.4, "parting": ["V–Cl 2.42 Å, order 0.63", "H–Si 1.94 Å, order 0.15"], "forming": ["V–Si 2.65 Å, order 0.69", "H–Cl 1.43 Å, order 0.56"], "other_bonds_between_the_two": ["V–H 1.92 Å, order 0.18", "Cl–Si 2.90 Å, order 0.12"], "charge_on_the_first_reactants_atoms_e": -0.06, "structure_Å": "V 0.00 0.00 0.00; Cl 0.00 2.03 0.80; Cl 2.15 -0.27 1.09; Cl -0.73 0.25 -2.02; O -0.97 -0.90 0.77; Cl 1.91 -1.69 -2.96; Si 0.77 -2.14 -1.35; H 1.61 -1.03 0.01; Cl -0.94 -3.06 -1.88; Cl 1.81 -3.52 -0.25"}]}], "rates": {"°C": [100, 200, 300, 400], "log10_rate_constant_cm3_per_molecule_and_s": {"ωB97M-V": [-38.8, -33.7, -30.3, -27.9], "PW6B95-D3(BJ)": [-37.8, -32.9, -29.6, -27.3], "PBE0-D3(BJ)": [-36.3, -31.7, -28.7, -26.5], "r²SCAN-D4": [-37.9, -32.9, -29.7, -27.4], "CCSD(T)": [-38.7, -33.6, -30.2, -27.9], "range": [2.5, 2.0, 1.6, 1.4]}, "ωB97M-V_log10_chance_per_collision": [-29.2, -24.2, -20.8, -18.5], "ωB97M-V_limited_at_300_°C_by": "a saddle", "ωB97M-V_tunnelling_factor_at_the_highest_saddle": [1.1, 1.1, 1.1, 1.0]}, "doubts": ["Some of these results are doubtful; see the notes after them."], "notes_on_the_results": {"doubts": ["In ωB97X-D3(BJ) VO(SiCl3)Cl2 has a singlet form at least 100 kJ/mol lower, in which a new Si–O bond has formed, so it may not last."]}, "run_times": ["search over shapes, conformers and spins, with the learned potential OrbMol-v2, 4 runs (2 to 8 atoms): 10 to 16 s each on 4 vCPUs (AMD EPYC, Intel Xeon).", "ωB97X-D3(BJ) relaxations and vibrations, and single points in four functionals, in PySCF, 2 runs (5 atoms): 83 to 162 s each on 8 vCPUs (AMD EPYC, Intel Xeon).", "ωB97X-D3(BJ) relaxations and vibrations, and single points in four functionals, in PySCF (8 atoms): 585 s on 16 vCPUs (AMD EPYC).", "ωB97X-D3(BJ) relaxations and vibrations, and single points in four functionals, in PySCF (2 atoms): 8 s on 4 vCPUs (AMD EPYC).", "search for a reaction's path, with the learned potential OrbMol-v2, 2 runs (10 atoms): 229 to 418 s each on 16 vCPUs (AMD EPYC).", "ωB97X-D3(BJ) saddle search and vibrations, and single points in four functionals, in PySCF (10 atoms): 2,849 s on 16 vCPUs (AMD EPYC).", "CCSD(T) in a triple-zeta basis, and MP2 in that and a quadruple-zeta one, in PySCF (10 atoms): 4,200 s on 32 vCPUs (Intel Xeon).", "CCSD(T) in a triple-zeta basis, and MP2 in that and a quadruple-zeta one, in PySCF (5 atoms): 396 s on 8 vCPUs (AMD EPYC).", "CCSD(T) in a triple-zeta basis, and MP2 in that and a quadruple-zeta one, in PySCF, 2 runs (2 to 5 atoms): 4 to 143 s each on 4 vCPUs (AMD EPYC).", "CCSD(T) in a triple-zeta basis, and MP2 in that and a quadruple-zeta one, in PySCF (8 atoms): 2,493 s on 16 vCPUs (AMD EPYC)."]}